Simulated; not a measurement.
{"material": "Fm-3m CaTe(100) on I4/mmm SrO₂(001)", "family": "junctions of semiconductors and insulators", "design": {"substrate": "SrO2", "film": "CaTe", "fit": 1}, "method": "One abrupt interface between two stoichiometric slabs in vacuum, at 0 K, with the film strained to the substrate. Indices are on the axes of each space group's standard setting. Each crystal was relaxed beforehand in r²SCAN+rVV10 in VASP. The learned potential PET-MAD ranked its faces and endings, and with D3 chose the arrangement, and but for magnetic metals and some other magnets set the film's thinning and inner displacements and each slab's far face, which DFT holds as they are. r²SCAN+rVV10 in our DFT code (PAW, 480 eV, dipole correction) relaxed up to 6 Å on each side of the interface, and the same atoms of each slab alone, for up to three pairs of endings. The values are those of the pair with the highest work of separation less the cost of its two cuts, which is the potential's less what the bare slabs gain in DFT. Band edges are those of the unstrained bulk crystals in HSE06, plus any spin–orbit shift from r²SCAN in VASP, lined up by the atoms' potentials in each slab's middle, and followed to the interface along any field there.", "check_against_measurements": {"summary": "The valence offsets were compared with published measurements on 103 pairs, whatever face was measured, and the conduction offsets on 40, many of them derived from measured gaps. They were 0.91 and 0.93 eV off (root mean square). Half of the valence offsets were within 0.38 eV, but 19 missed by over 1 eV, and the worst by 3.9 eV. Sorted afterwards, those with a face that is said to be made neutral by a partly filled plane, or with a warning of a field, did no better than predicting no change, and those with a gap of over 6 eV were about 1.2 eV off. The work and the dipole are unchecked. About a fifth of the library was added after this comparison: most of its magnets, ordered alloys and semimetals, every crystal of over 24 atoms, and those with Pr, Nd or a noble gas.", "properties": {"valence offset": {"bar": "missed, with a mean error in a change of 0.92 eV, against a bar of 0.35 and 1.76 for predicting no change", "least_change_taken_as_resolved": "0.95 eV"}, "conduction offset": {"bar": "missed, with a mean error in a change of 0.70 eV, against a bar of 0.35 and 1.42 for predicting no change", "least_change_taken_as_resolved": "0.95 eV"}}}, "known_limit": "Our DFT code often warns that a k-mesh, which is shifted off Γ, lacks the crystal's symmetry. For 107 bulk crystals with that warning, the HSE06 gaps were within 0.1 eV of VASP's. Its effect on the slabs is untested.", "warnings": ["Nothing tests how far the two crystals would react in time, or whether this interface could be grown. Other faces, endings or oxygen contents can give very different values."], "substrate": {"formula": "SrO2", "space_group": "I4/mmm", "lattice_lengths_A": [3.532, 3.532, 6.64], "face": "(001)", "cells_in_the_ending": 1, "outer_planes_before_relaxing": "O, Sr at 0.7 Å, O at 1.5 Å", "on_the_relaxed_bare_face": "each element's outermost atom lies at a depth of 0.0 Å for O and 0.8 Å for Sr", "hse06_gap_eV": 4.7, "r2scan_rvv10_gap_without_spin_orbit_coupling_eV": 3.46, "spin_orbit_coupling_included": true, "bare_ionisation_energy_eV": 5.97, "bare_electron_affinity_eV": 1.27}, "film": {"formula": "CaTe", "space_group": "Fm-3m", "lattice_lengths_A": [6.36, 6.36, 6.36], "face": "(100)", "cells_in_the_ending": 1, "outer_planes_before_relaxing": "CaTe, CaTe at 3.2 Å", "on_the_relaxed_bare_face": "each element's outermost atom lies at a depth of 0.0 Å for Te and 0.2 Å for Ca", "note": "The lattice lengths are the unstrained crystal's, and the bare levels the strained film's.", "hse06_gap_eV": 2.02, "r2scan_rvv10_gap_without_spin_orbit_coupling_eV": 1.9, "spin_orbit_coupling_included": true, "bare_ionisation_energy_eV": 4.64, "bare_electron_affinity_eV": 2.62}, "fit": "5 cells of CaTe(100) on 8 of SrO₂(001), with [031] along [110], in 99.8 Å² and 204 atoms; the film is strained by −0.7% and −0.7% in the plane and +0.4% along its normal", "values": {"valence_offset_eV": 2.39, "conduction_offset_eV": -0.29, "work_of_separation_J_per_m2": 0.4, "shortest_distance_across_A": 2.48, "interface_dipole_eV": 1.06, "alignment": "straddling (type I), with the lower conduction edge in CaTe and the higher valence edge in CaTe"}, "standard_errors": {}, "definitions": {"valence_offset_eV": "The film's valence edge less the substrate's.", "conduction_offset_eV": "The film's conduction edge less the substrate's.", "work_of_separation_J_per_m2": "The energy to part the interface into two relaxed slabs, with the film still strained.", "shortest_distance_across_A": "The shortest distance between an atom of the substrate and one of the film.", "interface_dipole_eV": "How far joining raises the film's levels against the substrate's, from where a common vacuum level puts them."}, "search": ["the learned potential PET-MAD, with D3's dispersion, relaxed 32 placings, and has a work of separation of 0.48 J/m² for this one", "SrO₂ ends, before relaxing and in one cell of its face, in O, Sr at 0.7 Å, O at 1.5 Å", "CaTe ends, before relaxing and in one cell of its face, in CaTe, CaTe at 3.2 Å"], "other_endings": [], "bonding": "shortest distance across 2.48 Å (Ca–O, the film's atom first); contacts within 1.17 times their covalent radii and 0.7 Å of both atoms' shortest: Ca–O 4.0 per nm² at 2.48–2.49 Å, Te–Sr 1.0 per nm² at 3.27 Å, Ca–Sr 1.0 per nm² at 3.96 Å", "structure": {"cell_A": [[7.063, 7.063, 0.0], [-7.063, 7.063, 0.0], [0.0, 0.0, 50.4]], "symbols": "O Sr O O Sr O O Sr O O Sr O O Sr O O Sr O O Sr O O Sr O O Sr O O Sr O O Sr O O Sr O O Sr O O Sr O O Sr O O Sr O O Sr O O Sr O O Sr O O Sr O O Sr O O Sr O O Sr O O Sr O O Sr O O Sr O O Sr O O Sr O O Sr O O Sr O O Sr O O Sr O O Sr O O Sr O O Sr O O Sr O O Sr O O Sr O O Sr O O Sr O O Sr O O Sr O O Sr O O Sr O O Sr O O Sr O O Sr O O Sr O Ca Te Ca Te Ca Te Ca Te Ca Te Ca Te Ca Te Ca Te Ca Te Ca Te Ca Te Ca Te Ca Te Ca Te Ca Te Ca Te Ca Te Ca Te Ca Te Ca Te Ca Te Ca Te Ca Te Ca Te Ca Te Ca Te Ca Te Ca Te Ca Te Ca Te", "substrate_atoms": 144, "positions_from_the_learned_potential_A": [[-0.0, 7.06, 6.78], [-1.77, 5.29, 7.57], [-0.0, 7.06, 8.28], [-1.78, 5.3, 10.13], [3.53, 10.6, 10.88], [-1.77, 5.3, 11.62], [-3.53, 3.53, 13.44], [-1.77, 5.3, 14.19], [-3.53, 3.53, 14.94], [-1.77, 5.3, 16.76], [-3.53, 3.53, 17.51], [-1.77, 5.3, 18.26], [-3.53, 3.53, 20.08], [-1.76, 5.31, 20.78], [-3.52, 3.53, 21.55], [-1.82, 5.38, 23.28], [-3.53, 3.54, 23.91], [-1.8, 5.27, 24.81], [-0.0, 10.59, 6.78], [-1.77, 8.82, 7.57], [-0.0, 10.59, 8.28], [-1.78, 8.83, 10.13], [-3.54, 7.06, 10.88], [-1.77, 8.83, 11.62], [-3.53, 7.06, 13.44], [-1.77, 8.83, 14.19], [-3.53, 7.06, 14.94], [-1.77, 8.83, 16.76], [-3.53, 7.06, 17.51], [-1.77, 8.83, 18.26], [-3.53, 7.06, 20.08], [-1.78, 8.82, 20.77], [-3.56, 7.14, 21.58], [-1.8, 8.82, 23.79], [-3.58, 6.96, 24.06], [-2.0, 8.5, 25.25], [-3.54, 10.59, 6.78], [-5.3, 8.82, 7.57], [-3.53, 10.59, 8.28], [1.76, 1.77, 10.13], [7.06, 7.06, 10.88], [1.77, 1.77, 11.62], [0.0, 0.0, 13.44], [1.77, 1.77, 14.19], [0.0, 0.0, 14.94], [1.77, 1.77, 16.76], [0.0, 0.0, 17.51], [1.77, 1.77, 18.26], [0.0, 0.0, 20.08], [1.76, 1.78, 20.77], [-7.06, 7.06, 21.59], [1.76, 1.8, 23.79], [-7.06, 7.07, 24.21], [1.44, 2.01, 25.25], [3.53, 7.06, 6.78], [1.76, 5.29, 7.57], [3.53, 7.06, 8.28], [1.76, 5.3, 10.13], [-0.0, 3.53, 10.88], [1.77, 5.3, 11.62], [0.0, 3.53, 13.44], [1.77, 5.3, 14.19], [0.0, 3.53, 14.94], [1.77, 5.3, 16.76], [0.0, 3.53, 17.51], [1.77, 5.3, 18.26], [0.0, 3.53, 20.08], [1.79, 5.3, 20.76], [0.09, 3.56, 21.58], [1.8, 5.31, 23.8], [-0.11, 3.58, 24.06], [2.01, 5.64, 25.25], [3.53, 10.59, 6.78], [1.76, 8.82, 7.57], [3.53, 10.59, 8.28], [1.76, 8.83, 10.13], [-0.0, 7.06, 10.88], [1.77, 8.83, 11.62], [0.0, 7.06, 13.44], [1.77, 8.83, 14.19], [0.0, 7.06, 14.94], [1.77, 8.83, 16.76], [0.0, 7.06, 17.51], [1.77, 8.83, 18.26], [0.0, 7.06, 20.08], [1.76, 8.82, 20.78], [0.01, 7.06, 21.59], [1.82, 8.77, 23.28], [0.0, 7.07, 24.21], [1.81, 8.86, 24.8], [-3.54, 7.06, 6.78], [1.76, 12.35, 7.57], [-3.53, 7.06, 8.28], [1.76, 12.37, 10.13], [-0.0, 10.6, 10.88], [-5.3, 5.3, 11.62], [0.0, 10.6, 13.44], [-5.3, 5.3, 14.19], [0.0, 10.6, 14.94], [-5.3, 5.3, 16.76], [0.0, 10.6, 17.51], [-5.3, 5.3, 18.26], [0.0, 10.6, 20.08], [1.76, 12.37, 20.78], [-0.07, 10.56, 21.58], [1.69, 12.32, 23.28], [0.11, 10.55, 24.06], [-5.26, 5.26, 24.81], [-0.0, 14.12, 6.78], [-1.77, 12.35, 7.57], [-0.0, 14.12, 8.28], [5.29, 5.3, 10.13], [3.53, 3.53, 10.88], [5.3, 5.3, 11.62], [3.53, 3.53, 13.44], [5.3, 5.3, 14.19], [3.53, 3.53, 14.94], [5.3, 5.3, 16.76], [3.53, 3.53, 17.51], [5.3, 5.3, 18.26], [3.53, 3.53, 20.08], [-1.76, 12.34, 20.77], [-3.53, 10.59, 21.61], [-1.75, 12.33, 23.79], [3.53, 3.54, 24.54], [-1.43, 12.13, 25.25], [-0.0, 3.52, 6.78], [5.29, 8.82, 7.57], [-0.0, 3.53, 8.28], [5.29, 8.83, 10.13], [3.53, 7.06, 10.88], [5.3, 8.83, 11.62], [3.53, 7.06, 13.44], [-1.77, 1.77, 14.19], [3.53, 7.06, 14.94], [-1.77, 1.77, 16.76], [3.53, 7.06, 17.51], [-1.77, 1.77, 18.26], [3.53, 7.06, 20.08], [-1.76, 1.76, 20.78], [3.57, 6.98, 21.58], [-1.7, 1.82, 23.28], [3.59, 7.17, 24.06], [-1.79, 1.8, 24.8], [-0.7, 4.95, 43.45], [-2.11, 7.77, 43.62], [-2.11, 7.77, 40.41], [-0.7, 4.95, 40.36], [-0.7, 4.94, 37.2], [-2.12, 7.77, 37.2], [-2.12, 7.77, 34.0], [-0.7, 4.94, 34.0], [-0.68, 4.95, 30.78], [-2.11, 7.76, 30.82], [-2.07, 7.85, 27.52], [-0.72, 4.91, 27.63], [-3.52, 10.6, 43.45], [2.13, 6.36, 43.62], [2.13, 6.36, 40.41], [-3.53, 10.6, 40.36], [-3.53, 10.6, 37.2], [2.12, 6.36, 37.2], [2.12, 6.36, 34.0], [-3.53, 10.6, 34.0], [-3.53, 10.59, 30.87], [2.12, 6.37, 30.82], [2.08, 6.27, 27.52], [-3.53, 10.6, 27.83], [4.95, 7.77, 43.45], [-3.53, 3.53, 43.62], [-3.52, 3.54, 40.41], [4.95, 7.77, 40.36], [4.95, 7.77, 37.2], [-3.53, 3.53, 37.2], [-3.53, 3.53, 34.0], [4.95, 7.77, 34.0], [4.95, 7.75, 30.78], [-3.53, 3.53, 30.9], [3.54, 10.59, 27.86], [4.91, 7.78, 27.63], [-4.94, 6.36, 43.45], [0.71, 2.12, 43.62], [0.72, 2.12, 40.41], [-4.94, 6.36, 40.36], [-4.94, 6.36, 37.2], [0.71, 2.12, 37.2], [0.71, 2.12, 34.0], [-4.94, 6.36, 34.0], [-4.94, 6.38, 30.78], [0.7, 2.12, 30.82], [0.8, 2.08, 27.52], [-4.9, 6.34, 27.63], [0.71, 9.18, 43.45], [-0.7, 12.01, 43.62], [-0.7, 12.01, 40.41], [0.71, 9.19, 40.36], [0.71, 9.18, 37.2], [-0.7, 12.01, 37.2], [-0.7, 12.01, 34.0], [0.71, 9.18, 34.0], [0.69, 9.18, 30.78], [-0.69, 12.01, 30.82], [-0.79, 12.05, 27.52], [0.72, 9.22, 27.63]], "relaxed_positions_A": [[-0.0, 7.06, 6.78], [-1.77, 5.29, 7.57], [-0.0, 7.06, 8.28], [-1.78, 5.3, 10.13], [3.53, 10.6, 10.88], [-1.77, 5.3, 11.62], [-3.53, 3.53, 13.44], [-1.77, 5.3, 14.19], [-3.53, 3.53, 14.94], [-1.77, 5.3, 16.76], [-3.53, 3.53, 17.51], [-1.77, 5.3, 18.26], [-3.53, 3.53, 20.08], [-1.76, 5.31, 20.82], [-3.53, 3.53, 21.55], [-1.83, 5.38, 23.27], [-3.53, 3.53, 23.95], [-1.8, 5.28, 24.77], [-0.0, 10.59, 6.78], [-1.77, 8.82, 7.57], [-0.0, 10.59, 8.28], [-1.78, 8.83, 10.13], [-3.54, 7.06, 10.88], [-1.77, 8.83, 11.62], [-3.53, 7.06, 13.44], [-1.77, 8.83, 14.19], [-3.53, 7.06, 14.94], [-1.77, 8.83, 16.76], [-3.53, 7.06, 17.51], [-1.77, 8.83, 18.26], [-3.53, 7.06, 20.08], [-1.79, 8.82, 20.82], [-3.57, 7.14, 21.57], [-1.79, 8.81, 23.71], [-3.59, 6.98, 24.1], [-1.97, 8.55, 25.18], [-3.54, 10.59, 6.78], [-5.3, 8.82, 7.57], [-3.53, 10.59, 8.28], [1.76, 1.77, 10.13], [7.06, 7.06, 10.88], [1.77, 1.77, 11.62], [0.0, 0.0, 13.44], [1.77, 1.77, 14.19], [0.0, 0.0, 14.94], [1.77, 1.77, 16.76], [0.0, 0.0, 17.51], [1.77, 1.77, 18.26], [0.0, 0.0, 20.08], [1.76, 1.79, 20.82], [-7.06, 7.06, 21.57], [1.75, 1.79, 23.71], [-7.06, 7.06, 24.24], [1.48, 1.98, 25.18], [3.53, 7.06, 6.78], [1.76, 5.29, 7.57], [3.53, 7.06, 8.28], [1.76, 5.3, 10.13], [-0.0, 3.53, 10.88], [1.77, 5.3, 11.62], [0.0, 3.53, 13.44], [1.77, 5.3, 14.19], [0.0, 3.53, 14.94], [1.77, 5.3, 16.76], [0.0, 3.53, 17.51], [1.77, 5.3, 18.26], [0.0, 3.53, 20.08], [1.79, 5.31, 20.82], [0.08, 3.58, 21.57], [1.79, 5.31, 23.71], [-0.09, 3.59, 24.1], [1.98, 5.58, 25.18], [3.53, 10.59, 6.78], [1.76, 8.82, 7.57], [3.53, 10.59, 8.28], [1.76, 8.83, 10.13], [-0.0, 7.06, 10.88], [1.77, 8.83, 11.62], [0.0, 7.06, 13.44], [1.77, 8.83, 14.19], [0.0, 7.06, 14.94], [1.77, 8.83, 16.76], [0.0, 7.06, 17.51], [1.77, 8.83, 18.26], [0.0, 7.06, 20.08], [1.76, 8.82, 20.82], [0.0, 7.06, 21.57], [1.84, 8.75, 23.27], [0.0, 7.06, 24.23], [1.8, 8.85, 24.77], [-3.54, 7.06, 6.78], [1.76, 12.35, 7.57], [-3.53, 7.06, 8.28], [1.76, 12.37, 10.13], [-0.0, 10.6, 10.88], [-5.3, 5.3, 11.62], [0.0, 10.6, 13.44], [-5.3, 5.3, 14.19], [0.0, 10.6, 14.94], [-5.3, 5.3, 16.76], [0.0, 10.6, 17.51], [-5.3, 5.3, 18.26], [0.0, 10.6, 20.08], [1.76, 12.37, 20.82], [-0.08, 10.55, 21.57], [1.69, 12.29, 23.27], [0.09, 10.54, 24.1], [-5.28, 5.26, 24.77], [-0.0, 14.12, 6.78], [-1.77, 12.35, 7.57], [-0.0, 14.12, 8.28], [5.29, 5.3, 10.13], [3.53, 3.53, 10.88], [5.3, 5.3, 11.62], [3.53, 3.53, 13.44], [5.3, 5.3, 14.19], [3.53, 3.53, 14.94], [5.3, 5.3, 16.76], [3.53, 3.53, 17.51], [5.3, 5.3, 18.26], [3.53, 3.53, 20.08], [-1.75, 12.34, 20.82], [-3.53, 10.59, 21.59], [-1.75, 12.34, 23.71], [3.53, 3.53, 24.55], [-1.48, 12.15, 25.18], [-0.0, 3.52, 6.78], [5.29, 8.82, 7.57], [-0.0, 3.53, 8.28], [5.29, 8.83, 10.13], [3.53, 7.06, 10.88], [5.3, 8.83, 11.62], [3.53, 7.06, 13.44], [-1.77, 1.77, 14.19], [3.53, 7.06, 14.94], [-1.77, 1.77, 16.76], [3.53, 7.06, 17.51], [-1.77, 1.77, 18.26], [3.53, 7.06, 20.08], [-1.76, 1.76, 20.82], [3.58, 6.98, 21.57], [-1.69, 1.84, 23.27], [3.59, 7.15, 24.1], [-1.78, 1.8, 24.77], [-0.7, 4.94, 43.45], [-2.11, 7.77, 43.62], [-2.11, 7.77, 40.41], [-0.7, 4.95, 40.36], [-0.7, 4.94, 37.2], [-2.12, 7.77, 37.2], [-2.12, 7.77, 34.0], [-0.7, 4.94, 34.0], [-0.68, 4.95, 30.81], [-2.11, 7.76, 30.8], [-2.06, 7.86, 27.56], [-0.72, 4.89, 27.6], [-3.52, 10.6, 43.45], [2.12, 6.36, 43.62], [2.13, 6.36, 40.41], [-3.53, 10.6, 40.36], [-3.53, 10.59, 37.2], [2.12, 6.36, 37.2], [2.12, 6.36, 34.0], [-3.53, 10.59, 34.0], [-3.53, 10.59, 30.89], [2.12, 6.37, 30.79], [2.07, 6.27, 27.56], [-3.53, 10.59, 27.82], [4.95, 7.77, 43.45], [-3.53, 3.53, 43.62], [-3.52, 3.53, 40.41], [4.95, 7.77, 40.36], [4.95, 7.77, 37.2], [-3.53, 3.53, 37.2], [-3.53, 3.53, 34.0], [4.95, 7.77, 34.0], [4.95, 7.75, 30.81], [-3.53, 3.53, 30.91], [3.53, 10.59, 27.91], [4.9, 7.79, 27.6], [-4.94, 6.36, 43.45], [0.71, 2.12, 43.62], [0.72, 2.12, 40.41], [-4.94, 6.36, 40.36], [-4.94, 6.36, 37.2], [0.71, 2.12, 37.2], [0.71, 2.12, 34.0], [-4.94, 6.36, 34.0], [-4.94, 6.38, 30.81], [0.7, 2.11, 30.8], [0.8, 2.07, 27.56], [-4.89, 6.34, 27.6], [0.71, 9.18, 43.45], [-0.7, 12.01, 43.62], [-0.7, 12.01, 40.41], [0.71, 9.19, 40.36], [0.71, 9.18, 37.2], [-0.7, 12.01, 37.2], [-0.7, 12.01, 34.0], [0.71, 9.18, 34.0], [0.69, 9.18, 30.81], [-0.69, 12.01, 30.8], [-0.79, 12.06, 27.56], [0.73, 9.23, 27.6]], "largest_force_eV_per_A": 0.023}, "run_times": ["structure search with the learned potential PET-MAD and D3 (204 atoms): 469 s on 16 vCPUs (AMD EPYC).", "r²SCAN+rVV10 potentials and edges of a bulk crystal in our DFT code, 2 runs (2 to 3 atoms): 4 to 7 s each on 16 vCPUs (AMD EPYC, Intel Xeon).", "HSE06 band edges of a bulk crystal in our DFT code, 2 runs (2 to 3 atoms): 4 to 8 s each on 16 vCPUs (AMD EPYC, Intel Xeon).", "r²SCAN+rVV10 relaxation of a slab in our DFT code, 3 runs (60 to 204 atoms): 77 to 2,070 s each on 16 vCPUs (AMD EPYC, Intel Xeon).", "r²SCAN+rVV10 single point of a slab in our DFT code, 3 runs (60 to 204 atoms): 41 to 297 s each on 16 vCPUs (AMD EPYC, Intel Xeon)."]}